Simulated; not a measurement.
{"formula": "Ru2O2F3", "space_group": "C2/c", "property": "orbital make-up of the electronic states", "method": {"name": "r²SCAN, with Löwdin's projections of the states", "program": "our DFT code", "known_error": "In our tests on 61 crystals, our DFT code and VASP agreed within 0.05 eV on a centre and 1 point on a share nine times in ten, but another choice of orbitals often changes a share by 10 to 60% of itself, and typically moves a centre by 0.1 eV, or by 0.3 for an early metal's d and 0.7 for a metal's p."}, "notes": ["Our DFT code projects the states on free atoms' orbitals, made orthogonal by Löwdin's method, and our own script averages over energy, so counts and shares are approximate.", "A shell's centre is the mean energy of the middle 80% of its filled states, over all its element's atoms, and its marks are the means around their 10% and 90% points. Its count includes its share of the bonds, so a formally empty shell has one too.", "What a shell has below the lowest energy that is counted, as in the 2s bands of N, O and F, is left out, so its count can be short.", "Energies are from the valence-band top, and states are counted down to −12 eV. A shell may have gaps between its marks, so its centre is a mean and needn't be a level. Weight in a distant band can pull a mark far out, and the centre too.", "The shares of the highest filled and the lowest empty state are means over any states that are degenerate with them. Those within 0.3 eV can differ, since a flatter band nearby can outweigh that state.", "The rest of the states lies in shells that aren't named, such as most elements' outer s, or in no orbital, as between the atoms. Most metals' empty p shells aren't projected on, so their neighbours' counts and shares take in part of that weight.", "The remaining notes are on the crystal's structure and ground state.", "r²SCAN can choose the wrong magnetic order, or give one to a crystal that really has none."], "caution": "The crystal's structure or ground state is in some doubt; see the notes after the results.", "values": {"filled_shells": {"Ru 4d": {"electrons_per_atom": 6.0, "centre_eV": -3.58, "lower_mark_eV": -8.0, "upper_mark_eV": -0.6}, "O 2p": {"electrons_per_atom": 4.7, "centre_eV": -5.81, "lower_mark_eV": -8.2, "upper_mark_eV": -2.4}, "F 2p": {"electrons_per_atom": 5.5, "centre_eV": -5.68, "lower_mark_eV": -7.8, "upper_mark_eV": -3.8}}, "shares_within_0.3_eV_of_the_valence_band_top_percent": {"Ru 4d": 65, "O 2p": 27, "F 2p": 6, "the rest": 2}, "shares_within_0.3_eV_of_the_conduction_band_bottom_percent": {"Ru 4d": 65, "O 2p": 25, "F 2p": 6, "the rest": 4}, "shares_of_the_highest_filled_state_percent": {"Ru 4d": 64, "O 2p": 26, "F 2p": 6, "the rest": 3}, "shares_of_the_lowest_empty_state_percent": {"Ru 4d": 65, "O 2p": 29, "F 2p": 3, "the rest": 3}}, "structure": {"cell": {"a": 12.268, "b": 4.897, "c": 5.396, "beta": 106.61}, "sites": [["Ru", "8f", 0.1593, 0.2453, 0.3217], ["O", "8f", 0.1965, 0.085, 0.6643], ["F", "4e", 0, 0.0949, 0.25], ["F", "8f", 0.104, 0.416, 0.9693]], "relaxed_in": "r²SCAN", "starting_structure": "a guess, made by putting other elements into another crystal's structure, and relaxing or resizing it with learned potentials"}, "ground_state": {"method": "r²SCAN", "program": "our DFT code", "energy_above_hull_meV_per_atom": 0, "magnetic_order": "antiferromagnetic"}, "notes_on_the_results": {"notes": ["The remaining notes are on the crystal's structure and ground state.", "In r²SCAN, a gap as narrow as this crystal's is often half the real one, or less."]}, "run_times": {"this_property": ["Our DFT code, r²SCAN single point with density of states (28 atoms, 108 k-points, 660-point k-mesh for the density of states, spin-polarised): 97 s on 16 vCPUs (AMD EPYC)."]}}